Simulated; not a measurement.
{"series": "Selective deposition: each precursor on a layer of pyrrole on amorphous Al₂O₃ with 7.2 OH per nm²", "what_changes": "the precursor", "about": "These values are gathered from the members' own records, and the series may have further members that aren't given here. A pair of members is compared in the methods that have both. The methods disagree on it if two put it in opposite orders, each by more than any stated margin, and it's otherwise too close to tell if one is within that margin. Signs are counted likewise. A percentage is null where the mean size is within the margin. Agreement between methods doesn't show that they're right.", "quantities": [{"quantity": "the whole precursor's adsorption energy on the full layer, in eV", "methods_and_checks": ["Plane-wave PAW DFT on slabs in the DFT code. Learned potentials proposed the structures, r²SCAN+rVV10 converged them, and any other method is a single point on those. Energies have no zero-point terms. Each member has the fastest of its searched reactions, by transition-state theory at 250 °C and 10 Pa, so the sort can change along the series. A product can fall back until its by-product leaves, or until a further step uses it up, which is assumed to take a second. An H atom that splits off an arriving molecule on a metal is assumed not to return. The layer is one packing in a small periodic cell, on an ideal slab, and a missing molecule repeats in every cell. A real layer has a range of gaps, and boundaries and dirt, and can spread aside to make room. A co-reactant can also change it, as by hydrolysing a silane's remaining ligands. So these numbers don't say whether a real film grows. No barrier in a layer has been checked against a measurement. Forty cases on layers were searched again, from another seed and with twice the effort. In r²SCAN+rVV10, 76 bound states moved by 0.06 eV on average (5% of the binding), and three were lower by 0.2 to 0.9 eV. 126 reactions' tops moved by 0.15 eV (13% of their mean distance from the gas's level): 12 were lower by 0.2 to 1.3 eV, and 14 higher by 0.2 to 1.0. So the fastest rate at 250 °C moved over a hundredfold on 17 of 75 faces. Both searches share their potentials and their rules for sites, and can miss the same path. These are calculated steps on ideal slabs, and no forecast of whether or where a film grows, even where the methods agree. A rule that we built on such steps called 22 of 50 published cases of selective deposition rightly (44%), where always saying “no selectivity” gets 25."], "members": [{"member": "MoO₂Cl₂ [dichlorodioxomolybdenum]", "r²SCAN+rVV10": -1.06, "rev-vdW-DF2": -0.97, "optB88-vdW": -1.17, "HSE06-D3(BJ)": -1.04}]}, {"quantity": "the energy of the fastest reaction's top on the full layer, from the reactants, in eV", "methods_and_checks": ["Plane-wave PAW DFT on slabs in the DFT code. Learned potentials proposed the structures, r²SCAN+rVV10 converged them, and any other method is a single point on those. Energies have no zero-point terms. Each member has the fastest of its searched reactions, by transition-state theory at 250 °C and 10 Pa, so the sort can change along the series. A product can fall back until its by-product leaves, or until a further step uses it up, which is assumed to take a second. An H atom that splits off an arriving molecule on a metal is assumed not to return. The layer is one packing in a small periodic cell, on an ideal slab, and a missing molecule repeats in every cell. A real layer has a range of gaps, and boundaries and dirt, and can spread aside to make room. A co-reactant can also change it, as by hydrolysing a silane's remaining ligands. So these numbers don't say whether a real film grows. No barrier in a layer has been checked against a measurement. Forty cases on layers were searched again, from another seed and with twice the effort. In r²SCAN+rVV10, 76 bound states moved by 0.06 eV on average (5% of the binding), and three were lower by 0.2 to 0.9 eV. 126 reactions' tops moved by 0.15 eV (13% of their mean distance from the gas's level): 12 were lower by 0.2 to 1.3 eV, and 14 higher by 0.2 to 1.0. So the fastest rate at 250 °C moved over a hundredfold on 17 of 75 faces. Both searches share their potentials and their rules for sites, and can miss the same path. These are calculated steps on ideal slabs, and no forecast of whether or where a film grows, even where the methods agree. A rule that we built on such steps called 22 of 50 published cases of selective deposition rightly (44%), where always saying “no selectivity” gets 25."], "members": [{"member": "MoO₂Cl₂ [dichlorodioxomolybdenum]", "note": "O–H* + MoO₂Cl₂ → O–MoO₂Cl* + HCl. Somewhere on its path other bonds changed too, or an inhibitor was pushed up.", "r²SCAN+rVV10": 0.14, "rev-vdW-DF2": 0.22, "optB88-vdW": 0.02, "HSE06-D3(BJ)": 0.1}]}, {"quantity": "the whole precursor's adsorption energy on the layer with one molecule missing, in eV", "methods_and_checks": ["Plane-wave PAW DFT on slabs in the DFT code. Learned potentials proposed the structures, r²SCAN+rVV10 converged them, and any other method is a single point on those. Energies have no zero-point terms. Each member has the fastest of its searched reactions, by transition-state theory at 250 °C and 10 Pa, so the sort can change along the series. A product can fall back until its by-product leaves, or until a further step uses it up, which is assumed to take a second. An H atom that splits off an arriving molecule on a metal is assumed not to return. The layer is one packing in a small periodic cell, on an ideal slab, and a missing molecule repeats in every cell. A real layer has a range of gaps, and boundaries and dirt, and can spread aside to make room. A co-reactant can also change it, as by hydrolysing a silane's remaining ligands. So these numbers don't say whether a real film grows. No barrier in a layer has been checked against a measurement. Forty cases on layers were searched again, from another seed and with twice the effort. In r²SCAN+rVV10, 76 bound states moved by 0.06 eV on average (5% of the binding), and three were lower by 0.2 to 0.9 eV. 126 reactions' tops moved by 0.15 eV (13% of their mean distance from the gas's level): 12 were lower by 0.2 to 1.3 eV, and 14 higher by 0.2 to 1.0. So the fastest rate at 250 °C moved over a hundredfold on 17 of 75 faces. Both searches share their potentials and their rules for sites, and can miss the same path. These are calculated steps on ideal slabs, and no forecast of whether or where a film grows, even where the methods agree. A rule that we built on such steps called 22 of 50 published cases of selective deposition rightly (44%), where always saying “no selectivity” gets 25."], "members": [{"member": "MoO₂Cl₂ [dichlorodioxomolybdenum]", "r²SCAN+rVV10": -1.24, "rev-vdW-DF2": -1.08, "optB88-vdW": -1.23, "HSE06-D3(BJ)": -1.22}]}]}